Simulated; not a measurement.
{"series": "Pairs of C on a site of N with a defect on a site of O in orthorhombic Si2N2O, at the charge -1", "what_changes": "the partner", "about": "These values are gathered from the members' own records, and the series may have further members that aren't given here. A pair of members is compared in the methods that have both. The methods disagree on it if two put it in opposite orders, each by more than any stated margin, and it's otherwise too close to tell if one is within that margin. Signs are counted likewise. A percentage is null where the mean size is within the margin. Agreement between methods doesn't show that they're right.", "quantities": [{"quantity": "the relaxation volume with the Fermi level tied to the valence band's edge, in Å³", "methods_and_checks": ["Plane-wave PAW DFT, from supercells' stresses, with each method on its own lattice. Against measurements, and as a share of their mean size, HSE06 missed the volumes of 12 dopants in Si, Ge, GaAs and diamond by 20% on average, the pressure shifts of 16 levels in Si, Ge, GaAs and InP by 19%, and the traceless dipoles of 6 defects in Si and diamond by 26%, with every clear sign right. Most of those levels' shifts are largely the band's own. No other host was checked, and so no oxide or nitride."], "members": [{"member": "N on a site of O", "HSE06": 9.0, "DD-r²SCAN": 8.9, "r²SCAN": 9.9}, {"member": "a vacancy of O", "HSE06": -1.3, "DD-r²SCAN": -1.0, "r²SCAN": -0.4}], "agreement": {"margin": 0.7, "all methods": {"on_each_member's_sign": {"agree": 1, "disagree": 0, "too_close_to_tell": 1}, "on_each_pair's_order": {"agree": 1, "disagree": 0}}, "DD-r²SCAN against HSE06": {"on_each_member's_sign": {"agree": 2, "disagree": 0}, "on_each_pair's_order": {"agree": 1, "disagree": 0}, "mean_difference": 0.1, "mean_absolute_difference_as_percent_of_the_mean_size": 3.9, "mean_absolute_difference_in_changes_between_members_as_percent_of_their_mean_size": 3.9}, "r²SCAN against HSE06": {"on_each_member's_sign": {"agree": 1, "disagree": 0, "too_close_to_tell": 1}, "on_each_pair's_order": {"agree": 1, "disagree": 0}, "mean_difference": 0.9, "mean_absolute_difference_as_percent_of_the_mean_size": 17.5, "mean_absolute_difference_in_changes_between_members_as_percent_of_their_mean_size": 0.0}}}]}